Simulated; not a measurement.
{"formula": "Cm2Ge2O7", "space_group": "P1", "property": "magnetic ordering temperature, exchange couplings and magnons", "method": {"name": "r²SCAN fit to collinear orders' energies, with a classical Monte Carlo", "program": "The DFT code and UppASD 6.0.2", "known_error": "Our tests had too few crystals with such spins to give its error."}, "notes": ["These values belong to the calculated collinear order, which may well not be the real one, and another order would have others.", "The couplings are from the energies of collinear orders, with the relaxed crystal held. 24 runs were made, in cells of up to 44 atoms. The k-meshes have 18 to 36 points.", "The Curie–Weiss temperature is much rougher than an ordering temperature, and can have the wrong sign where couplings compete.", "With the same couplings, quantum spins S would have mean-field and Curie–Weiss temperatures (S + 1)/S times as large as these classical ones.", "An element's sites are numbered as they come in the structure.", "The remaining notes are on the crystal's structure and ground state.", "Nearly all the compounds of Cm from which the hull is built are copies of like elements' compounds, so a missing competing phase is likelier than usual.", "The gap in r²SCAN is typically 20 to 30% too narrow, by our tests.", "With spin–orbit coupling a gap in r²SCAN is usually too narrow, so it needn't be nearer the real one than the gap without.", "r²SCAN can choose the wrong magnetic order, or give one to a crystal that really has none."], "structure": {"cell": {"a": 6.814, "b": 6.943, "c": 6.983, "alpha": 64.53, "beta": 87.19, "gamma": 88.12}, "sites": [["Cm", "1a", 0, 0, 0], ["Cm", "1a", 0.0573, 0.509, 0.4834], ["Cm", "1a", 0.296, 0.9783, 0.4915], ["Cm", "1a", 0.5696, 0.4237, 0.8396], ["Ge", "1a", 0.1033, 0.4728, 0.9701], ["Ge", "1a", 0.4651, 0.8629, 0.0342], ["Ge", "1a", 0.5647, 0.4191, 0.3463], ["Ge", "1a", 0.7998, 0.9873, 0.5033], ["O", "1a", 0.0152, 0.6114, 0.1134], ["O", "1a", 0.2441, 0.6051, 0.7287], ["O", "1a", 0.2435, 0.2387, 0.1001], ["O", "1a", 0.2893, 0.9555, 0.8444], ["O", "1a", 0.3401, 0.7879, 0.2804], ["O", "1a", 0.3418, 0.3246, 0.4769], ["O", "1a", 0.5564, 0.5999, 0.0745], ["O", "1a", 0.6151, 0.8163, 0.6506], ["O", "1a", 0.6537, 0.0445, 0.9684], ["O", "1a", 0.663, 0.1985, 0.3023], ["O", "1a", 0.708, 0.4851, 0.5033], ["O", "1a", 0.9153, 0.383, 0.8607], ["O", "1a", 0.9651, 0.8759, 0.3749], ["O", "1a", 0.9691, 0.0966, 0.6107]], "relaxed_in": "r²SCAN", "starting_structure": "a guess, made by putting other elements into another crystal's structure, with its cell estimated from like compounds, by learned potentials and a fit to DFT's volumes"}, "values": {"curie_temperature_K": null}, "ground_state": {"method": "r²SCAN", "program": "dft", "energy_above_hull_meV_per_atom": 0, "magnetic_order": "ferrimagnetic"}, "notes_on_the_results": {"notes": ["Because of the f moments of Cm, none of the figures below is given as a value.", "They are fitted to E = −Σ J e·e over pairs of unit vectors, so a positive J favours parallel spins. There are 16 couplings, out to 5.8 Å, which take in those of longer bonds. Of the couplings, 3 are too small to tell from none, and taken as none. The fit misses the energies by 0.02 meV per spin, where those energies span 6.3 meV per spin. The spins are Cm1 7.0, Cm2 7.0, Cm3 7.0 and Cm4 7.0 μB, by the orders' net moments. Spin–orbit coupling is left out, and the functional describes the f moments of Cm badly, so what follows may be far from the truth. One of the orders lies 0.27 meV per spin below the calculated order.", "The chief couplings in meV, each with the first atom's number of such neighbours and how their spins lie: Cm1–Cm2 −3.67 (1 at 3.65 Å, opposed), −1.32 (1 at 3.83 Å, opposed); Cm2–Cm3 −2.42 (1 at 3.71 Å, opposed), −1.65 (1 at 3.96 Å, opposed); Cm1–Cm4 −1.84 (1 at 3.93 Å, opposed); Cm2–Cm4 −1.23 (1 at 3.95 Å, parallel), −0.56 (1 at 4.26 Å, parallel); Cm1–Cm3 −0.54 (1 at 4.01 Å, parallel), −0.73 (1 at 4.05 Å, parallel), −0.04 (1 at 5.73 Å, parallel); Cm3–Cm4 −1.11 (1 at 4.02 Å, opposed), −0.13 (1 at 4.60 Å, opposed), +0.07 (1 at 5.12 Å, opposed).", "All of one atom's couplings add up to: Cm1 +5.51, Cm2 +7.27, Cm3 +3.93, Cm4 +1.22 meV. In such a sum each counts as positive where it favours this order. In the model, parallel spins lie 6.0 meV per spin above this order, with the structure held.", "Cooled in UppASD, the model ends in a spiral or canted state, 0.30 meV per spin below this order. That gain is 11.6% of the cooled state's energy. In that state the Cm1–Cm2 pairs at 3.83 Å that are opposed in this order have a mean cosine of +0.48, and the Cm2–Cm4 pairs at 3.95 Å that are parallel in this order have a mean cosine of −0.82.", "In a classical Monte Carlo (UppASD) the cooled state orders at 5.3 K, against 23 K in mean field. That state isn't the collinear order that was calculated. The Curie–Weiss temperature is −29 K for these classical spins.", "The remaining notes are on the crystal's structure and ground state.", "Its opposed Cm moments are equal, as in an antiferromagnet, and it counts as ferrimagnetic only because no symmetry relates their sites."]}, "run_times": {"this_property": ["r²SCAN single point, 24 runs (spin-polarised): from 50 s to 3.4 min (both of those: 44 atoms, 18 k-points) on 16 vCPUs, summing to 47 min.", "UppASD, classical Heisenberg Monte Carlo temperature scan with the model's ground state (4 spins and 13 couplings per cell, supercells of some thousands of spins): 25 s on 16 vCPUs (AMD EPYC).", "Together these used 13 vCPU-hours."]}}